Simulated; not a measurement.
{"series": "Single impacts of Ar on aminated monoclinic HfO₂(001), with 3.8 bridging NH₂ and 3.8 bridging OH per nm², after adding 3.8 HF per nm², along the normal, aimed at point 1 of an evenly scattered sequence", "what_changes": "the impact's energy", "about": "These values are gathered from the members' own records, and the series may have further members that aren't given here. A pair of members is compared in the methods that have both. The methods disagree on it if two put it in opposite orders, each by more than any stated margin, and it's otherwise too close to tell if one is within that margin. Signs are counted likewise. A percentage is null where the mean size is within the margin. Agreement between methods doesn't show that they're right.", "quantities": [{"quantity": "the share of its energy that the projectile takes away, in %", "methods_and_checks": ["Each value is from one trajectory of a neutral atom into a slab at rest, by Born–Oppenheimer dynamics in VASP in the functional that is named. It hasn't been checked against measurements. The periodic cells are small, which can change what leaves and the damage. Such cells were tested against much larger ones with Ar, on a learned potential. Where either cell lost an atom off its top, both lost as many in about 70%. The counts of broken bonds differed by 28% of their mean. Bonds are judged by distance."], "members": [{"member": "25 eV", "note": "In r²SCAN: The Ar is reflected, and keeps 1.53 eV (6.1% of its energy). Nothing else leaves within 397 fs. No bond is left broken or new. Its own record lists a doubt.", "r²SCAN": 6.1}, {"member": "50 eV", "note": "In r²SCAN: The Ar is reflected, and keeps 4.30 eV (8.6% of its energy). Nothing else leaves within 343 fs. Once relaxed, atoms of the slab that have moved by over 1 Å: 2 O, 1 F and 3 H (the deepest began 2.2 Å beneath the host's top), of which 2 took a like atom's place (2 with no change of bonds, as when a group turns). The furthest move is 3.02 Å. Bonds between its remaining atoms that are broken: 3 Hf–O. New ones: 2 Hf–F and 2 Hf–O (2.09 to 2.60 Å). Its own record lists a doubt.", "r²SCAN": 8.6}]}, {"quantity": "the projectile's greatest depth beneath the host's highest atom, in Å", "methods_and_checks": ["Each value is from one trajectory of a neutral atom into a slab at rest, by Born–Oppenheimer dynamics in VASP in the functional that is named. It hasn't been checked against measurements."], "members": [{"member": "25 eV", "note": "Its own record lists a doubt.", "r²SCAN": -0.69}, {"member": "50 eV", "note": "Its own record lists a doubt.", "r²SCAN": -0.12}]}, {"quantity": "the greatest kinetic energy of any of the slab's atoms, in eV", "methods_and_checks": ["Each value is from one trajectory of a neutral atom into a slab at rest, by Born–Oppenheimer dynamics in VASP in the functional that is named. It hasn't been checked against measurements."], "members": [{"member": "25 eV", "note": "Its own record lists a doubt.", "r²SCAN": 12.23}, {"member": "50 eV", "note": "Its own record lists a doubt.", "r²SCAN": 26.69}]}, {"quantity": "the potential energy at the step with the greatest force on the projectile, in eV", "methods_and_checks": ["Single points in VASP on structures from one r²SCAN trajectory for each member, counted from the slab at rest and the projectile far away. All the methods share those structures, and what an impact leaves is partly chance, so their agreement doesn't make a jump between members a trend. No such energy has been checked against a measurement."], "members": [{"member": "25 eV", "note": "Its own record lists a doubt.", "r²SCAN": 9.2, "r²SCAN+rVV10": 9.02, "PBEsol": 8.7, "RPBE": 9.7}, {"member": "50 eV", "note": "Its own record lists a doubt.", "r²SCAN": 17.94, "r²SCAN+rVV10": 17.74, "PBEsol": 17.09, "RPBE": 18.41}], "agreement": {"margin": 0.2, "all methods": {"on_each_member's_sign": {"agree": 2, "disagree": 0}, "on_each_pair's_order": {"agree": 1, "disagree": 0}}, "r²SCAN+rVV10 against r²SCAN": {"on_each_member's_sign": {"agree": 2, "disagree": 0}, "on_each_pair's_order": {"agree": 1, "disagree": 0}, "mean_difference": -0.19, "mean_absolute_difference_as_percent_of_the_mean_size": 1.4, "mean_absolute_difference_in_changes_between_members_as_percent_of_their_mean_size": 0.2}, "PBEsol against r²SCAN": {"on_each_member's_sign": {"agree": 2, "disagree": 0}, "on_each_pair's_order": {"agree": 1, "disagree": 0}, "mean_difference": -0.675, "mean_absolute_difference_as_percent_of_the_mean_size": 5.0, "mean_absolute_difference_in_changes_between_members_as_percent_of_their_mean_size": 4.0}, "RPBE against r²SCAN": {"on_each_member's_sign": {"agree": 2, "disagree": 0}, "on_each_pair's_order": {"agree": 1, "disagree": 0}, "mean_difference": 0.485, "mean_absolute_difference_as_percent_of_the_mean_size": 3.6, "mean_absolute_difference_in_changes_between_members_as_percent_of_their_mean_size": 0.3}}}]}